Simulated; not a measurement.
{"material": "YCu2Si2", "structure_type": "ThCr2Si2 type", "space_group": "I4/mmm (139)", "method": "Plane-wave PAW DFT, on a perfect, fully ordered crystal. r²SCAN, PBEsol and RPBE each relaxed it at 0 K within its space group, and searched its primitive cell for a lower electronic or magnetic state. Each keeps its own lattice. The main method is r²SCAN, whose lattice and moments any further method takes, with no such search. Spin–orbit coupling is left out unless it's named. The values are thermal means at 295 K over the interpolated bands' Fermi surface, of both spins. ρλ is the resistivity times the mean free path if every state has the same path, and at equal specularity and reflection a lower one usually means that walls and grain boundaries cost less. Its mean is that of the mean conductivity. The ballistic conductance is per area of the named plane. Sheets are counted in the double-zone scheme where the space group sticks bands together. These values have no lab check of their own.", "conventional_cell_by_method": {"r²SCAN": {"a_A": 3.9634, "c_A": 9.9124}, "PBEsol": {"a_A": 3.9312, "c_A": 9.87}, "RPBE": {"a_A": 4.0136, "c_A": 10.0779}}, "primitive_cell_in_r²SCAN": {"vectors_A": [[-1.9817, 1.9817, 4.9562], [1.9817, -1.9817, 4.9562], [1.9817, 1.9817, -4.9562]], "fractional_sites": [["Y", 0.0, 0.0, 0.0], ["Si", 0.6185, 0.6185, 0.0], ["Si", 0.3815, 0.3815, 0.0], ["Cu", 0.25, 0.75, 0.5], ["Cu", 0.75, 0.25, 0.5]]}, "by_method": {"r²SCAN": {"rho_lambda_1e-16_ohm_m2": {"along a": 17.1, "along c": 14.1, "mean": 16.0}, "ballistic_conductance_1e15_S_m2": {"(001)": 0.483, "(100)": 0.46, "(110)": 0.434, "(101)": 0.467, "(111)": 0.441, "mean over all planes": 0.469}, "area_of_both_spins_per_A2": 19.1, "mean_speed_1e5_m_s": 8.35, "states_per_eV_and_atom": 0.234}, "PBEsol": {"rho_lambda_1e-16_ohm_m2": {"along a": 16.6, "along c": 13.5, "mean": 15.4}, "ballistic_conductance_1e15_S_m2": {"(001)": 0.507, "(100)": 0.475, "(110)": 0.453, "(101)": 0.483, "(111)": 0.457, "mean over all planes": 0.486}, "area_of_both_spins_per_A2": 19.8, "mean_speed_1e5_m_s": 8.15, "states_per_eV_and_atom": 0.243}, "RPBE": {"rho_lambda_1e-16_ohm_m2": {"along a": 17.7, "along c": 14.6, "mean": 16.5}, "ballistic_conductance_1e15_S_m2": {"(001)": 0.468, "(100)": 0.444, "(110)": 0.424, "(101)": 0.452, "(111)": 0.429, "mean over all planes": 0.455}, "area_of_both_spins_per_A2": 18.5, "mean_speed_1e5_m_s": 7.81, "states_per_eV_and_atom": 0.254}, "r²SCAN with spin–orbit coupling": {"rho_lambda_1e-16_ohm_m2": {"along a": 17.1, "along c": 14.2, "mean": 16.0}, "ballistic_conductance_1e15_S_m2": {"(001)": 0.482, "(100)": 0.46, "(110)": 0.434, "(101)": 0.467, "(111)": 0.441, "mean over all planes": 0.468}, "area_of_both_spins_per_A2": 19.1, "mean_speed_1e5_m_s": 8.34, "states_per_eV_and_atom": 0.234}, "LAK": {"rho_lambda_1e-16_ohm_m2": {"along a": 17.4, "along c": 14.9, "mean": 16.5}, "ballistic_conductance_1e15_S_m2": {"(001)": 0.463, "(100)": 0.451, "(110)": 0.425, "(101)": 0.457, "(111)": 0.432, "mean over all planes": 0.456}, "area_of_both_spins_per_A2": 18.6, "mean_speed_1e5_m_s": 8.26, "states_per_eV_and_atom": 0.233}, "TASK": {"rho_lambda_1e-16_ohm_m2": {"along a": 17.6, "along c": 15.0, "mean": 16.6}, "ballistic_conductance_1e15_S_m2": {"(001)": 0.457, "(100)": 0.447, "(110)": 0.418, "(101)": 0.452, "(111)": 0.427, "mean over all planes": 0.451}, "area_of_both_spins_per_A2": 18.4, "mean_speed_1e5_m_s": 8.8, "states_per_eV_and_atom": 0.218}, "HSE06": {"rho_lambda_1e-16_ohm_m2": {"along a": 17.3, "along c": 15.0, "mean": 16.5}, "ballistic_conductance_1e15_S_m2": {"(001)": 0.46, "(100)": 0.452, "(110)": 0.426, "(101)": 0.457, "(111)": 0.433, "mean over all planes": 0.455}, "area_of_both_spins_per_A2": 18.6, "mean_speed_1e5_m_s": 9.51, "states_per_eV_and_atom": 0.203}}, "mean_rho_lambda": {"range_across_methods_as_percent_of_their_mean": 7.4, "over_copper's_in_the_same_functional": {"r²SCAN": 2.43, "PBEsol": 2.36, "RPBE": 2.38, "r²SCAN with spin–orbit coupling": 2.43, "LAK": 2.5, "TASK": 2.53, "HSE06": 2.5}}, "sheets_in_r²SCAN_at_0_K_with_at_least_1_percent_of_the_area": [{"copies": 1, "form": "open", "percent_of_the_area": 64.0, "mean_speed_1e5_m_s": 9.16}, {"copies": 1, "form": "open", "percent_of_the_area": 36.0, "mean_speed_1e5_m_s": 6.8}], "percent_of_the_projected_states_within_0.1_eV_of_the_Fermi_level_in_r²SCAN": {"Y s": 1, "Y p": 1, "Y d": 32, "Si s": 3, "Si p": 39, "Si d": 1, "Cu s": 1, "Cu p": 6, "Cu d": 16}, "run_times": ["r²SCAN relaxation of the crystal, with a search for lower electronic states, in the DFT code (5 atoms): 207 s on 32 vCPUs (AMD EPYC).", "PBEsol relaxation of the crystal, with a search for lower electronic states, in the DFT code (5 atoms): 162 s on 32 vCPUs (AMD EPYC).", "RPBE relaxation of the crystal, with a search for lower electronic states, in the DFT code (5 atoms): 107 s on 32 vCPUs (AMD EPYC).", "r²SCAN Fermi surface, in the DFT code (5 atoms): 29 s on 16 vCPUs (AMD EPYC).", "PBEsol Fermi surface, in the DFT code (5 atoms): 14 s on 16 vCPUs (AMD EPYC).", "RPBE Fermi surface, in the DFT code (5 atoms): 14 s on 16 vCPUs (AMD EPYC).", "r²SCAN with spin–orbit coupling Fermi surface, in the DFT code (5 atoms): 33 s on 16 vCPUs (AMD EPYC).", "LAK Fermi surface, in the DFT code (5 atoms): 29 s on 16 vCPUs (Intel Xeon).", "TASK Fermi surface, in the DFT code (5 atoms): 26 s on 16 vCPUs (AMD EPYC).", "HSE06 Fermi surface, in the DFT code (5 atoms): 66 s on 16 vCPUs (AMD EPYC)."]}